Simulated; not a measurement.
{"material": "P6₃/mmc AuSn(10-10) on I-42d ZnGeAs₂(101)", "family": "metals on semiconductors and insulators", "design": {"substrate": "ZnGeAs2", "film": "AuSn", "fit": 1}, "method": "One abrupt interface between two stoichiometric slabs in vacuum, at 0 K, with the film strained to the substrate. Indices are on the axes of each space group's standard setting. Each crystal was relaxed beforehand in r²SCAN+rVV10 in VASP. The learned potential PET-MAD ranked its faces and endings, and with D3 chose the arrangement, and but for magnetic metals and some other magnets set the film's thinning and inner displacements and each slab's far face, which DFT holds as they are. r²SCAN+rVV10 in our DFT code (PAW, 480 eV, dipole correction) relaxed up to 6 Å on each side of the interface, and the same atoms of each slab alone, for up to three pairs of endings. The values are those of the pair with the highest work of separation less the cost of its two cuts, which is the potential's less what the bare slabs gain in DFT. Band edges are those of the unstrained bulk crystals in HSE06, plus any spin–orbit shift from r²SCAN in VASP, lined up by the atoms' potentials in each slab's middle, and followed to the interface along any field there.", "check_against_measurements": {"summary": "The barriers were compared with published measurements on 249 pairs, whatever face was measured and with a pair's two barriers related by its measured gap, and were 0.45 eV off for electrons and 0.53 for holes (root mean square), with the largest misses on wide gaps. Their differences between two substrates under one metal beat predicting none, though for electrons only narrowly without the gaps of over 5 eV, but those between two metals on one substrate didn't: they were 0.44 eV off against 0.38, though 70% of those measured at 0.2 eV or more had the right sign. The works were compared with those of 62 pairs, mostly from liquid drops on ceramics or glass and then raised by 28% (the median by which the solid metals' calculated surface energies exceed their liquids' measured surface tensions), and were 0.76 J/m² too high on average, most of all on nitrides, SiC and diamond, and their differences were worse than predicting none (1.04 against 0.54 J/m²). The dipole is unchecked. Where two metals' barriers were calculated to differ by 0.65 eV or more, the measured difference was typically a third of that, so a ranking of metals is the calculation's, and may not hold in real contacts. The 25 electron barriers that were calculated at 0.6 eV or less, with 1.5 eV or more for holes, were 0.5 eV too low on average. About a fifth of the library was added after this comparison: most of its magnets, ordered alloys and semimetals, every crystal of over 24 atoms, and those with Pr, Nd or a noble gas. Eleven electron barriers with those metals, seven of them Cr's, were then 0.77 eV off, or 0.43 without Cr on BN, which was 2.2 eV too low. Three more were stopped unfinished.", "properties": {"electron barrier": {"bar": "missed, with an error in a change of substrate of 0.63 eV, against a bar of 0.40 and 1.31 for predicting no change", "least_change_taken_as_resolved": "0.65 eV"}, "hole barrier": {"bar": "missed, with an error in a change of substrate of 0.80 eV, against a bar of 0.40 and 1.71 for predicting no change", "least_change_taken_as_resolved": "0.8 eV"}}, "failed": {"a barrier's change between two metals on one substrate": "an error of 0.44 eV, against a bar of 0.40 and 0.38 for predicting no change", "work of separation": "an error in a change of 1.04 J/m², against a bar of 0.45 and 0.54 for predicting no change"}}, "known_limit": "Against measurements of liquid metals on crystals with a gap, this method's works of separation did worse than predicting no change. They are those of ideal, clean faces, and can be many times the measured ones, above all on diamond, SiC and nitrides. Our DFT code often warns that a k-mesh, which is shifted off Γ, lacks the crystal's symmetry. For 107 bulk crystals with that warning, the HSE06 gaps were within 0.1 eV of VASP's. Its effect on the slabs is untested.", "warnings": ["Nothing tests how far the two crystals would react in time, or whether this interface could be grown. Other faces, endings or oxygen contents can give very different values."], "caution": "Some of these results are doubtful; see the notes after them.", "substrate": {"formula": "ZnGeAs2", "space_group": "I-42d", "lattice_lengths_A": [5.655, 5.655, 11.166], "face": "(101)", "cells_in_the_ending": 2, "outer_planes_before_relaxing": "Zn, As at 0.6 Å, Zn at 1.3 Å, As₂ at 1.9 Å", "on_the_relaxed_bare_face": "each element's outermost atom lies at a depth of 0.0 Å for As, 0.5 Å for Zn and 2.1 Å for Ge", "hse06_gap_eV": 1.02, "r2scan_rvv10_gap_without_spin_orbit_coupling_eV": 0.65, "spin_orbit_coupling_included": true, "bare_ionisation_energy_eV": 4.98, "bare_electron_affinity_eV": 3.95}, "film": {"formula": "AuSn", "space_group": "P6_3/mmc", "lattice_lengths_A": [4.334, 4.334, 5.586], "face": "(10-10)", "cells_in_the_ending": 1, "outer_planes_before_relaxing": "Sn, Au₂ at 1.3 Å, Sn at 2.5 Å", "on_the_relaxed_bare_face": "each element's outermost atom lies at a depth of 0.0 Å for Sn and 1.2 Å for Au", "note": "The lattice lengths are the unstrained crystal's, and the bare levels the strained film's.", "bare_work_function_eV": 4.39}, "fit": "3 cells of AuSn(10-10) on 2 of ZnGeAs₂(101), with [0001] along [010], in 70.8 Å² and 128 atoms; the film is strained by +1.2% and −3.7% in the plane and +2.2% along its normal", "values": {"electron_barrier_eV": 0.65, "hole_barrier_eV": 0.37, "work_of_separation_J_per_m2": 1.06, "shortest_distance_across_A": 2.51, "interface_dipole_eV": -0.21}, "standard_errors": {}, "definitions": {"electron_barrier_eV": "The substrate's conduction edge less the Fermi level.", "hole_barrier_eV": "The Fermi level less the substrate's valence edge.", "work_of_separation_J_per_m2": "The energy to part the interface into two relaxed slabs, with the film still strained.", "shortest_distance_across_A": "The shortest distance between an atom of the substrate and one of the film.", "interface_dipole_eV": "How far joining raises the film's levels against the substrate's, from where a common vacuum level puts them."}, "search": ["the learned potential PET-MAD, with D3's dispersion, relaxed 32 placings, and has a work of separation of 1.11 J/m² for this one", "ZnGeAs₂(101) is made neutral by a partly filled outer plane, and ends, before relaxing and in 2 cells of its face, in Zn, As at 0.6 Å, Zn at 1.3 Å, As₂ at 1.9 Å", "AuSn ends, before relaxing and in one cell of its face, in Sn, Au₂ at 1.3 Å, Sn at 2.5 Å"], "other_endings": [], "bonding": "shortest distance across 2.51 Å (Au–Ge, the film's atom first); contacts within 1.17 times their covalent radii and 0.7 Å of both atoms' shortest: Au–Ge 1.4 per nm² at 2.51 Å, Au–Zn 4.2 per nm² at 2.55–2.62 Å, Sn–As 5.7 per nm² at 2.60–2.79 Å", "structure": {"cell_A": [[5.655, 0.0, 0.0], [0.0, 12.516, 0.0], [0.0, 0.0, 53.76]], "symbols": "Zn As Zn As As Ge Ge As As Ge Ge As As Zn Zn As As Zn Zn As As Ge Ge As As Ge Ge As As Zn Zn As As Zn Zn As As Ge Ge As As Ge Ge As As Zn Zn As As Zn Zn As As Ge Ge As As Ge Ge As As Zn Zn As As Zn Zn As As Ge Ge As As Ge Ge As As Zn As Zn Sn Au Au Sn Sn Au Au Sn Sn Au Au Sn Sn Au Au Sn Sn Au Au Sn Sn Au Au Sn Sn Au Au Sn Sn Au Au Sn Sn Au Au Sn Sn Au Au Sn Sn Au Au Sn Sn Au Au Sn", "substrate_atoms": 80, "positions_from_the_learned_potential_A": [[0.07, 0.34, 7.33], [1.78, 1.79, 6.81], [0.45, 3.41, 8.05], [4.09, 11.48, 8.27], [1.59, 5.56, 8.18], [2.81, 0.98, 8.87], [0.32, 7.19, 9.38], [1.47, 9.25, 9.29], [4.26, 2.87, 9.54], [5.63, 11.01, 10.14], [2.86, 4.76, 10.12], [1.41, 0.38, 10.8], [4.17, 6.7, 10.85], [0.02, 2.28, 11.43], [2.75, 8.64, 11.35], [4.24, 10.44, 12.06], [1.43, 4.18, 12.04], [2.83, 12.32, 12.68], [0.0, 6.06, 12.68], [4.24, 1.69, 13.31], [1.41, 7.95, 13.31], [2.83, 3.57, 13.94], [0.0, 9.83, 13.94], [1.41, 11.72, 14.57], [4.24, 5.46, 14.57], [0.0, 1.08, 15.2], [2.83, 7.34, 15.2], [1.41, 2.97, 15.83], [4.24, 9.22, 15.83], [0.0, 4.85, 16.46], [2.83, 11.11, 16.46], [4.24, 0.48, 17.09], [1.42, 6.74, 17.09], [2.83, 2.36, 17.73], [0.0, 8.62, 17.73], [4.24, 4.25, 18.36], [1.41, 10.5, 18.36], [2.83, 6.13, 18.99], [0.0, 12.39, 18.99], [1.41, 1.75, 19.62], [4.24, 8.01, 19.62], [0.0, 3.64, 20.25], [2.83, 9.9, 20.25], [1.41, 5.52, 20.88], [4.24, 11.78, 20.88], [0.0, 7.41, 21.51], [2.83, 1.15, 21.51], [4.24, 3.03, 22.14], [1.42, 9.29, 22.14], [2.83, 4.92, 22.77], [0.0, 11.17, 22.77], [4.24, 6.8, 23.4], [1.41, 0.54, 23.4], [2.83, 8.68, 24.03], [0.0, 2.43, 24.03], [1.41, 4.31, 24.66], [4.24, 10.57, 24.66], [0.0, 6.19, 25.29], [2.83, 12.45, 25.29], [1.41, 8.08, 25.92], [4.24, 1.82, 25.92], [0.04, 9.99, 26.5], [2.81, 3.68, 26.57], [4.24, 5.56, 27.17], [1.4, 11.89, 27.17], [2.85, 7.44, 27.78], [5.64, 1.24, 27.86], [4.21, 9.39, 28.31], [1.44, 3.07, 28.51], [2.84, 11.29, 29.04], [5.64, 4.94, 29.07], [1.43, 6.82, 29.65], [4.22, 0.64, 29.8], [0.01, 8.75, 30.11], [2.65, 2.41, 30.58], [1.37, 10.66, 30.89], [4.17, 4.33, 30.95], [2.71, 6.21, 31.64], [4.29, 8.08, 31.93], [3.07, 10.06, 32.49], [3.11, 10.26, 46.95], [1.69, 12.34, 45.7], [4.54, 12.34, 45.7], [0.29, 1.91, 44.48], [3.11, 12.33, 43.24], [1.7, 10.25, 41.97], [4.53, 10.25, 41.97], [0.28, 12.33, 40.63], [3.11, 10.25, 39.47], [1.67, 12.38, 38.07], [4.46, 12.36, 38.23], [0.06, 1.85, 36.76], [2.24, 0.13, 35.22], [1.54, 10.08, 34.6], [4.46, 10.91, 34.47], [5.33, 12.43, 32.26], [3.11, 1.91, 46.95], [1.69, 3.99, 45.7], [4.54, 4.0, 45.7], [0.29, 6.08, 44.48], [3.11, 3.99, 43.24], [1.7, 1.9, 41.97], [4.53, 1.9, 41.97], [0.28, 3.99, 40.63], [3.11, 1.9, 39.47], [1.66, 3.82, 38.14], [4.52, 4.1, 38.14], [0.54, 6.04, 36.84], [3.07, 3.76, 35.7], [1.8, 1.57, 32.8], [4.3, 1.69, 34.35], [5.61, 3.73, 33.16], [3.11, 6.08, 46.95], [1.69, 8.17, 45.7], [4.54, 8.17, 45.7], [0.29, 10.25, 44.48], [3.11, 8.16, 43.24], [1.7, 6.07, 41.97], [4.53, 6.08, 41.97], [0.28, 8.16, 40.63], [3.11, 6.08, 39.47], [1.74, 8.25, 38.04], [4.58, 8.08, 38.26], [0.08, 10.3, 36.93], [3.41, 8.35, 35.73], [1.85, 5.43, 33.95], [4.47, 6.02, 34.74], [0.66, 7.79, 33.55]], "relaxed_positions_A": [[0.07, 0.34, 7.33], [1.78, 1.79, 6.81], [0.45, 3.41, 8.05], [4.09, 11.48, 8.27], [1.59, 5.56, 8.18], [2.81, 0.98, 8.87], [0.32, 7.19, 9.38], [1.47, 9.25, 9.29], [4.26, 2.87, 9.54], [5.63, 11.01, 10.14], [2.86, 4.76, 10.12], [1.41, 0.38, 10.8], [4.17, 6.7, 10.85], [0.02, 2.28, 11.43], [2.75, 8.64, 11.35], [4.24, 10.44, 12.06], [1.43, 4.18, 12.04], [2.83, 12.32, 12.68], [0.0, 6.06, 12.68], [4.24, 1.69, 13.31], [1.41, 7.95, 13.31], [2.83, 3.57, 13.94], [0.0, 9.83, 13.94], [1.41, 11.72, 14.57], [4.24, 5.46, 14.57], [0.0, 1.08, 15.2], [2.83, 7.34, 15.2], [1.41, 2.97, 15.83], [4.24, 9.22, 15.83], [0.0, 4.85, 16.46], [2.83, 11.11, 16.46], [4.24, 0.48, 17.09], [1.42, 6.74, 17.09], [2.83, 2.36, 17.73], [0.0, 8.62, 17.73], [4.24, 4.25, 18.36], [1.41, 10.5, 18.36], [2.83, 6.13, 18.99], [0.0, 12.39, 18.99], [1.41, 1.75, 19.62], [4.24, 8.01, 19.62], [0.0, 3.64, 20.25], [2.83, 9.9, 20.25], [1.41, 5.52, 20.88], [4.24, 11.78, 20.88], [0.0, 7.41, 21.51], [2.83, 1.15, 21.51], [4.24, 3.03, 22.14], [1.42, 9.29, 22.14], [2.83, 4.92, 22.77], [0.0, 11.17, 22.77], [4.24, 6.8, 23.4], [1.41, 0.54, 23.4], [2.83, 8.68, 24.03], [0.0, 2.43, 24.03], [1.41, 4.31, 24.66], [4.24, 10.57, 24.66], [0.0, 6.19, 25.29], [2.83, 12.45, 25.29], [1.41, 8.08, 25.92], [4.24, 1.82, 25.92], [0.03, 9.99, 26.51], [2.8, 3.68, 26.57], [4.25, 5.56, 27.18], [1.4, 11.89, 27.17], [2.85, 7.44, 27.79], [5.65, 1.25, 27.87], [4.2, 9.41, 28.32], [1.45, 3.08, 28.52], [2.83, 11.3, 29.05], [5.65, 4.95, 29.08], [1.43, 6.82, 29.68], [4.23, 0.63, 29.81], [-0.0, 8.75, 30.13], [2.67, 2.41, 30.57], [1.36, 10.67, 30.9], [4.18, 4.34, 30.96], [2.7, 6.17, 31.68], [4.22, 8.09, 31.92], [3.08, 10.12, 32.51], [3.13, 10.25, 46.93], [1.71, 12.34, 45.69], [4.56, 12.34, 45.69], [0.31, 1.91, 44.46], [3.13, 12.33, 43.22], [1.72, 10.25, 41.95], [4.55, 10.25, 41.95], [0.3, 12.33, 40.61], [3.13, 10.25, 39.46], [1.69, 12.35, 38.07], [4.48, 12.39, 38.2], [0.14, 1.86, 36.7], [2.25, 0.12, 35.19], [1.51, 10.06, 34.6], [4.44, 10.9, 34.53], [5.28, 12.38, 32.28], [3.13, 1.91, 46.93], [1.71, 3.99, 45.69], [4.56, 4.0, 45.69], [0.31, 6.08, 44.46], [3.13, 3.99, 43.22], [1.72, 1.9, 41.95], [4.55, 1.9, 41.95], [0.3, 3.99, 40.61], [3.13, 1.9, 39.46], [1.69, 3.85, 38.16], [4.55, 4.08, 38.08], [0.58, 6.05, 36.83], [3.05, 3.72, 35.7], [1.81, 1.51, 32.76], [4.31, 1.7, 34.34], [5.68, 3.7, 33.12], [3.13, 6.08, 46.93], [1.71, 8.17, 45.69], [4.56, 8.17, 45.69], [0.31, 10.25, 44.46], [3.13, 8.16, 43.22], [1.72, 6.07, 41.95], [4.55, 6.07, 41.95], [0.3, 8.16, 40.61], [3.13, 6.07, 39.46], [1.75, 8.27, 38.05], [4.59, 8.07, 38.23], [0.07, 10.29, 36.94], [3.37, 8.33, 35.72], [1.82, 5.49, 34.02], [4.44, 5.97, 34.79], [0.55, 7.79, 33.58]], "largest_force_eV_per_A": 0.015}, "notes_on_the_results": {"warnings": ["ZnGeAs₂'s bare levels, and so the dipole, are those of its partly filled plane, and may be far from a real surface's. So may the line-up, where the crystals hardly bond.", "The joined cell has rearranged, moving an atom of Au in AuSn by 1.6 Å, and another search could end elsewhere."]}, "run_times": ["structure search with the learned potential PET-MAD and D3 (128 atoms): 241 s on 16 vCPUs (Intel Xeon).", "r²SCAN+rVV10 potentials and edges of a bulk crystal in our DFT code (8 atoms): 7 s on 16 vCPUs (Intel Xeon).", "HSE06 band edges of a bulk crystal in our DFT code (8 atoms): 28 s on 16 vCPUs (Intel Xeon).", "r²SCAN+rVV10 relaxation of a slab in our DFT code, 3 runs (48 to 128 atoms): 192 to 1,120 s each on 16 vCPUs (Intel Xeon).", "r²SCAN+rVV10 single point of a slab in our DFT code (128 atoms): 375 s on 60 vCPUs (Intel Xeon).", "r²SCAN+rVV10 single point of a slab in our DFT code, 2 runs (48 to 80 atoms): 179 to 252 s each on 16 vCPUs (Intel Xeon)."]}